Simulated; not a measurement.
{"capacitor": "A film of polar (Pca2₁) HfO₂ (001), 8 cation planes thick, at the polar bulk's lattice, between Si-ended MoSi₂(001) electrodes, polarised upwards, with one O moved from the film's outermost layer into the electrode at the bottom face", "model": "It's a periodic stack at 0 K, which starts as one domain with abrupt, coherent interfaces, though the search may move their outermost anions. One slab of the electrode joins the film's top to the next image's bottom, which shorts the capacitor. The cell's area is 52.3 Å², each plane has 4 of the film's cations, and the electrodes are strained onto it. Unless a change is named, the film starts stoichiometric, with each face ending in half of a plane of O, one for each outermost cation. Polarisation is counted from the cubic fluorite's, with every O kept between its two planes of cations.", "method": "Plane-wave PAW DFT in VASP 6.6.1 at 520 eV, with 4 irreducible k-points, Gaussian smearing of 0.15 eV and no spin. For each face the learned potential PET-MAD proposed structures, from a basin-hopping search of the registry and the outermost atoms' places, at one orientation of the electrode. Where it found several low ones, they were ranked by three DFT steps each, in a film of 6 cation planes whose middle was held as in the bulk. The whole stack's atoms and its third cell vector were then relaxed in r²SCAN+rVV10, with PET-MAD proposing the steps. Every other method is a single point on that structure. In that relaxed stack PET-MAD tried 12 anions to take and 24 places for the atom. After three DFT steps its best starts had 0.00 eV and 0.44 eV over the one that was relaxed in r²SCAN+rVV10, as a neutral cell. The defect repeats every 52 Å² (1.9×10¹⁴ cm⁻²), with its nearest image 7.2 Å away. A defect can trade electrons with the electrodes, and a charged one is then a sheet of charge, which can cost more than a dilute one would. No atom enters or leaves the cell. Where atoms took each other's sites, the defect is given where it ended. The emptied site is carried with the cation planes beside it. The bands' shifts are those of the electrostatic potential at the cations. A barrier is the distance from the Fermi level to the film's band edge, extrapolated to its outermost cations along the straight line of the electrostatic potential at its middle's atoms, whose slope is the field. In a polar (001) fluorite that line is fitted with a tail from each face, which falls to 31% a plane, so its field is the one that the middle would have without the faces' distortions. r²SCAN+rVV10's edges are those of a crystal that repeats the film's middle, on a Γ-centred mesh and without spin–orbit coupling. A layer's offset is null where it lacks a fifth or more of the bulk's anions. The outermost layer has the O on both sides of the outermost cations.", "known_errors": "Against measurements of which electrode takes more oxygen from Hf₀.₅Zr₀.₅O₂, three of four pairs are in the right order, which just misses our mark. TiN rightly comes before RuO₂, Mo and Pt, but W wrongly comes after Pt, by 0.3 eV (9%). Faces of nearly the same energy can have very different barriers, and the search can miss a lower one. Between HfO₂, Hf₀.₅Zr₀.₅O₂ and ZrO₂ on one electrode, beyond the usual shift between those films, 30% of the barriers differed by over 0.25 eV (14% of their mean), and the worst by 2.5 eV, which can reverse the change on switching. So such a difference may come from the face that was found, and not from the film or electrode.", "numerical_checks": "The relaxation took 4 DFT points, and left a largest force of 0.027 eV/Å. A single point with spin, repeated with a tighter tolerance as it hadn't settled, ended with no moment over 0.05 µB.", "the_film's_bulk": {"lattice": "stress-free", "atoms_in_its_cell": 12, "that_cell's_r²SCAN+rVV10_edges_A": [5.221, 5.012, 5.035], "angles_deg": [90.0, 90.0, 90.0], "gaps_eV": {"r²SCAN+rVV10": 4.95, "PBEsol": 4.36, "LDA": 4.28, "RPBE": 4.54, "TASK": 5.82, "HSE06": 6.12}, "the_polar_phase's_r²SCAN+rVV10_polarisation_across_the_film_uC_per_cm2": 54.8, "its_PBEsol_optical_permittivity": 5.0}, "the_electrodes": {"crystal": "tetragonal MoSi₂", "face": "Si-ended MoSi₂(001)", "r²SCAN+rVV10_bulk_a_b_c_A": [3.198, 3.198, 7.811], "principal_strains_to_fit_the_film_percent": [3.3, -0.9], "atomic_planes": 9, "atoms_in_its_first_plane": {"Si": 5}}, "energy_to_make_it_eV": {"r²SCAN+rVV10": 3.91, "PBEsol": 3.54, "LDA": 3.42, "RPBE": 3.63, "the_methods_agree_in_sign": "yes", "PBEsol_on_a_finer_k-mesh": 3.53}, "without_the_defect": {"outcome": "It stays polar, with 114% of the bulk's polarisation across its middle.", "r²SCAN+rVV10_barriers_at_the_bottom_and_top_eV": {"for_electrons": [1.82, 2.77], "for_holes": [3.21, 2.26]}, "r²SCAN+rVV10_upward_field_MV_per_cm": 5.5}, "r²SCAN+rVV10_surroundings": {"the_emptied_site": {"height_above_the_bottom_cation_plane_A": -1.73, "its_nearest_atoms_before_A": "Si 1.70; Hf 2.07; Mo 2.39; O 2.63; O 2.69; Si 2.76; O 2.76; Si 2.76", "and_after_A": "Hf 2.21; Mo 2.31; Si 2.37; O 2.60; Si 2.60; O 2.61; O 2.65; O 2.70"}, "the_moved_or_added_atom": {"height_above_the_bottom_cation_plane_A": -4.96, "its_nearest_atoms_A": "Si 1.81; Si 1.81; Mo 2.08; Mo 2.09; Si 2.60; Si 2.61; Si 2.84; Si 2.85", "Bader_charge_e": -1.57, "depth_past_the_electrode's_first_plane_of_metal_A": 2.19}, "electrons_that_the_electrode's_own_atoms_gain_at_the_bottom_and_top_by_Bader": [-0.39, 0.08], "cation_planes_from_the_bottom": {"height_A": [0.0, 2.49, 5.0, 7.51, 10.02, 12.52, 14.99, 17.38], "cations'_offset_above_their_layer's_anions_A": [null, 0.33, 0.34, 0.34, 0.34, 0.35, 0.36, null], "that_offset_in_the_bulk_A": [0.29, 0.29, 0.29, 0.29, 0.29, 0.29, 0.29, 0.29], "states_at_the_Fermi_level_per_eV_and_cation": [0.036, 0.0011, 7.5e-05, 8e-06, 3.6e-05, 0.00039, 0.0087, 0.12], "cations'_mean_Bader_charge_e": [2.5, 2.65, 2.65, 2.66, 2.66, 2.66, 2.65, 2.4], "that_offset_without_the_defect_A": [null, 0.31, 0.32, 0.33, 0.33, 0.34, 0.35, null], "the_defect's_shift_of_the_bands_against_the_Fermi_level_eV": [-0.25, -0.28, -0.21, -0.16, -0.1, -0.06, -0.03, -0.02]}}, "r²SCAN+rVV10_structure": {"formula": "O64Hf32Si30Mo15", "cell_A": [[5.221, 5.012, 0.0], [-5.221, 5.012, 0.0], [-1.194, 2.014, 32.951]], "only_these_atoms_are_printed": "those within 4.5 Å of the defect", "the_emptied_site_x_y_z_A": [-2.93, 6.54, -1.73], "atoms_x_y_z_A": "Mo -1.05 7.85 -8.07; Mo -2.11 4.88 -8.06; Si 0.12 5.84 -6.87; Si 1.94 1.88 -6.86; Si 1.03 8.87 -6.82; Si -1.04 2.84 -6.81; Si 3.10 4.88 -6.80; Si -1.02 7.98 -5.55; Si -2.14 4.75 -5.54; Si 1.03 3.86 -5.45; Si 0.01 0.82 -5.44; Si 2.06 6.88 -5.44; O -1.58 6.36 -4.96; Mo -1.06 2.84 -4.28; Mo 3.14 4.87 -4.26; Mo 1.04 8.87 -4.21; Mo 1.88 1.86 -3.98; Mo 0.17 5.85 -3.95; Si 1.05 3.86 -2.86; Si -2.12 4.59 -2.81; Si -0.99 8.13 -2.80; Si 2.08 6.91 -2.70; Si -0.02 0.79 -2.68; O -1.84 4.23 -1.19; O 1.08 3.88 -1.18; O -1.23 8.42 -1.16; Hf 2.42 7.69 -0.05; Hf 4.95 5.10 -0.01; Hf -0.23 5.02 -0.01; Hf 2.40 2.80 0.07; O 0.67 6.75 0.57; O 0.68 1.73 0.66; O -1.91 6.11 0.68; O -3.91 4.12 1.01; O -1.26 3.66 1.18; O 1.31 4.15 1.26; O -1.33 8.73 1.27; Hf -2.50 5.07 2.44"}, "notes_on_the_results": {"doubts": ["At one face or both, the electrode's atoms moved by a median of up to 0.4 Å against the film, so the energy includes its sliding or rearranging."]}, "run_times": ["r²SCAN+rVV10 relaxation of the film's bulk crystal in VASP (12 atoms): 678 s on 32 vCPUs (AMD EPYC).", "r²SCAN+rVV10, PBEsol, LDA, RPBE, TASK band edges of the film's bulk crystal in VASP (12 atoms): 100 s on 32 vCPUs (AMD EPYC).", "HSE06 band edges of the film's bulk crystal in VASP (12 atoms): 1,671 s on 32 vCPUs (AMD EPYC).", "r²SCAN+rVV10 Berry phases and PBEsol optical permittivity of the film's bulk crystal in VASP (12 atoms): 1,045 s on 32 vCPUs (AMD EPYC).", "r²SCAN+rVV10 relaxation of an electrode's bulk crystal in VASP (6 atoms): 698 s on 16 vCPUs (AMD EPYC).", "search for an interface's structure with the learned potential PET-MAD, 2 runs (93 atoms): 543 to 687 s each on 32 vCPUs (AMD EPYC).", "first relaxation of a capacitor with the learned potential PET-MAD, 8 runs (117 to 141 atoms): 15 to 22 s each on 8 vCPUs (AMD EPYC).", "r²SCAN+rVV10 relaxation of a capacitor in VASP, with steps from PET-MAD, 10 runs (117 to 141 atoms): 1,128 to 4,427 s each on 32 vCPUs (AMD EPYC, Intel Xeon).", "search for a defect's site with the learned potential PET-MAD (141 atoms): 298 s on 32 vCPUs (AMD EPYC).", "r²SCAN+rVV10 single point of a capacitor in VASP, with Bader charges by critic2, 2 runs (141 atoms): 1,029 to 1,295 s each on 32 vCPUs (AMD EPYC, Intel Xeon).", "PBEsol, LDA, RPBE single points of a capacitor in VASP, 2 runs (141 atoms): 1,252 to 1,761 s each on 32 vCPUs (AMD EPYC).", "PBEsol single point of a capacitor in VASP, 2 runs (141 atoms): 1,030 to 1,181 s each on 32 vCPUs (AMD EPYC, Intel Xeon).", "r²SCAN+rVV10 single point of a capacitor with spin in VASP, 2 runs (141 atoms): 2,505 to 3,164 s each on 32 vCPUs (AMD EPYC, Intel Xeon).", "tighter r²SCAN+rVV10 single point of a capacitor with spin in VASP, 2 runs (141 atoms): 3,942 to 4,379 s each on 32 vCPUs (AMD EPYC).", "TASK single point of a capacitor in VASP (141 atoms): 1,029 s on 32 vCPUs (AMD EPYC).", "r²SCAN+rVV10 band edges and Berry phase of a crystal that repeats the film's middle in VASP (12 atoms): 141 s on 32 vCPUs (AMD EPYC)."]}